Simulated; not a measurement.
{"series": "Adsorption of single atoms on Ge(110), with one H on each top Ge atom", "what_changes": "the element", "about": "These values are gathered from the members' own records, and the series may have further members that aren't given here. A pair of members is compared in the methods that have both. The methods disagree on it if two put it in opposite orders, each by more than any stated margin, and it's otherwise too close to tell if one is within that margin. Signs are counted likewise. A percentage is null where the mean size is within the margin. Agreement between methods doesn't show that they're right.", "quantities": [{"quantity": "adsorption energy, in eV", "methods_and_checks": ["Plane-wave PAW DFT, with one adsorbate in a periodic slab's cell. A learned potential proposed the poses, r²SCAN+rVV10 relaxed the best, and the other functionals took its lowest structure, which they relaxed again on metals and left as it was elsewhere, so another form may be lower in them. Each value is for the lowest structure found in which the adsorbate stays whole, counted from the clean slab and the free adsorbate, and is negative for binding. A member that reacted in every start, or in effect in its lowest structure, is missing. Reactions weren't searched for and no barrier was calculated, so a member with no remark on a lower product may be only metastable too. Members can also differ in their cell, as each one's coverage shows, and unlike surfaces in their slab's thickness and in how fully they're ended."], "members": [{"member": "H", "note": "0.7 per nm²; H bonded to the surface's Ge at 1.53 Å, with 1 Ge–Ge bond of the slab opened; the search also met a lower product of a reaction, at -1.53 eV in r²SCAN+rVV10; its class is unchecked against measurements", "r²SCAN+rVV10": -1.02, "rev-vdW-DF2": -1.18, "RPBE-D3": -1.11, "HSE06-D3": -0.91, "ωB97M-V": -0.97}, {"member": "N", "note": "0.7 per nm²; N bonded to the surface's Ge at 1.85 Å, with 1 Ge–Ge bond of the slab opened, reaching below the outermost atoms; the search also met a lower product of a reaction, at -4.78 eV in r²SCAN+rVV10; its class is unchecked against measurements", "r²SCAN+rVV10": -2.87, "rev-vdW-DF2": -3.22, "RPBE-D3": -2.87, "HSE06-D3": -2.83, "ωB97M-V": -2.89}, {"member": "O", "note": "0.7 per nm²; O bonded to the surface's Ge at 1.78 Å, with 1 Ge–Ge bond of the slab opened; the search also met a lower product of a reaction, at -5.38 eV in r²SCAN+rVV10; its class is unchecked against measurements", "r²SCAN+rVV10": -4.85, "rev-vdW-DF2": -5.02, "RPBE-D3": -4.59, "HSE06-D3": -4.59, "ωB97M-V": -4.79}, {"member": "F", "note": "0.7 per nm²; F bonded to the surface's Ge at 1.77 Å, with 1 Ge–Ge bond of the slab opened; the search also met a lower product of a reaction, at -3.05 eV in r²SCAN+rVV10; its class is unchecked against measurements", "r²SCAN+rVV10": -2.83, "rev-vdW-DF2": -3.11, "RPBE-D3": -2.88, "HSE06-D3": -2.62, "ωB97M-V": -2.68}, {"member": "Cl", "note": "0.7 per nm²; Cl bonded to the surface's Ge at 2.20 Å, with 1 Ge–Ge bond of the slab opened; its class is unchecked against measurements", "r²SCAN+rVV10": -1.67, "rev-vdW-DF2": -1.77, "RPBE-D3": -1.72, "HSE06-D3": -1.61, "ωB97M-V": -1.48}], "agreement": {"margin": 0.05, "all methods": {"on_each_member's_sign": {"agree": 5, "disagree": 0}, "on_each_pair's_order": {"agree": 9, "disagree": 0, "too_close_to_tell": 1}}, "rev-vdW-DF2 against r²SCAN+rVV10": {"on_each_member's_sign": {"agree": 5, "disagree": 0}, "on_each_pair's_order": {"agree": 9, "disagree": 0, "too_close_to_tell": 1}, "mean_difference": -0.212, "mean_absolute_difference_as_percent_of_the_mean_size": 8.0, "mean_absolute_difference_in_changes_between_members_as_percent_of_their_mean_size": 7.0}, "RPBE-D3 against r²SCAN+rVV10": {"on_each_member's_sign": {"agree": 5, "disagree": 0}, "on_each_pair's_order": {"agree": 9, "disagree": 0, "too_close_to_tell": 1}, "mean_difference": 0.014, "mean_absolute_difference_as_percent_of_the_mean_size": 3.4, "mean_absolute_difference_in_changes_between_members_as_percent_of_their_mean_size": 8.5}, "HSE06-D3 against r²SCAN+rVV10": {"on_each_member's_sign": {"agree": 5, "disagree": 0}, "on_each_pair's_order": {"agree": 9, "disagree": 0, "too_close_to_tell": 1}, "mean_difference": 0.136, "mean_absolute_difference_as_percent_of_the_mean_size": 5.1, "mean_absolute_difference_in_changes_between_members_as_percent_of_their_mean_size": 6.7}, "ωB97M-V against r²SCAN+rVV10": {"on_each_member's_sign": {"agree": 5, "disagree": 0}, "on_each_pair's_order": {"agree": 9, "disagree": 0, "too_close_to_tell": 1}, "mean_difference": 0.086, "mean_absolute_difference_as_percent_of_the_mean_size": 3.5, "mean_absolute_difference_in_changes_between_members_as_percent_of_their_mean_size": 5.9}}}]}